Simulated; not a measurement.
{"property": "ideal hydrostatic tensile strength", "host": "RuSi", "host_structure": "B2", "load": "hydrostatic tension", "series": ["Ideal strengths of B2 RuSi", "The ideal strength of crystals in hydrostatic tension"], "definition": "The crystal is expanded, with its atoms relaxed and its shape set so that the stress is the same in every direction. The strain is the mean linear one. The x axis is along [1 0 0]. The ideal strength is the first peak of the true stress against the engineering strain, along a path that keeps the cell's periodicity and the symmetry that the load leaves. It is an upper bound for a crystal with no defects, and real ones usually fail far below it.", "method": "r²SCAN, PBEsol and RPBE each relaxed the crystal and followed its own path, in VASP 6.6.1 (a patched build), in a cell of 2 atoms with 6,750 k-points and Methfessel–Paxton smearing of 0.2 eV. All values are from plane waves to 600 eV and the PAW datasets Ru_sv_GW and Si. Stresses were corrected for the basis's Pulay stress. An optimiser of ours relaxed whatever the load's symmetry leaves free, until what was left should change the stress by about 1% or 0.02 GPa, though a point, even the peak, can be some 6% high where the crystal is about to give way. A fall of under 2% or 0.12 GPa isn't counted as a peak. The peak is the highest calculated point, so its strain can be off by half a step, and its stress can be about 2% low. The runs had no spin, and at the highest stress a start from parallel moments found no lower state. r²SCAN's path was tested near its highest stress, and further back if it was unstable there. The test took the phonons by finite displacements (Phonopy), at the 16 wavevectors of a supercell of 32 atoms with 125 k-points, and long waves in every direction from the elastic constants under that stress. It misses instabilities at other wavevectors, and any that has healed by that strain. Wavevectors are in the conventional cell's reciprocal vectors. A long wave's stiffness isn't given where a phonon at Γ is imaginary. There is no spin–orbit coupling, zero-point motion or temperature.", "known_errors": "Values of this sort haven't been checked against measurements. In a sample of cases, a finer k-mesh with less smearing moved most peaks by under 1%, but several metals' by up to 7%. Where a curve pauses, the mesh can also decide whether that pause counts as the first peak, and so change the value severalfold. Single points in a second code, our DFT code, on the same structures gave most peak stresses within 2%, and all over 1 GPa within 6%. A metal's first slope is less certain than its peak. ", "peak_stress_GPa": {"r2SCAN": 41.4, "PBEsol": 42.1, "RPBE": 36.4}, "agreement": "The methods span 5.7 GPa, or 14% of their mean size.", "strain_at_the_peak_percent": {"r2SCAN": 14.0, "PBEsol": 14.0, "RPBE": 14.0}, "how_the_path_ends": {"r2SCAN, PBEsol and RPBE": "The stress passes through a smooth peak."}, "earlier_instability": "In r²SCAN the path becomes unstable at about 5.9% strain and 31.7 GPa, which is 77% of its highest stress, by a soft phonon at Γ. Beyond that the crystal would leave this path. It may fail there, or turn into a less symmetric form that carries more, which wasn't followed.", "peak_stress_over_three_times_the_bulk_modulus_r2SCAN": 0.05, "unstrained_crystal": {"space_group": "Pm-3m (221)", "conventional_cell_to_which_the_indices_refer": {"r2SCAN": {"a_ang": 2.913}, "PBEsol": {"a_ang": 2.911}, "RPBE": {"a_ang": 2.948}}, "three_times_the_bulk_modulus_from_the_elastic_constants_r2SCAN_GPa": 834, "the_same_from_a_parabola_through_the_path's_first_three_points_r2SCAN_GPa": 828, "structure_r2SCAN": {"cell_ang": [[2.913, 0.0, 0.0], [0.0, 2.913, 0.0], [0.0, 0.0, 2.913]], "atoms_ang": ["Ru 0.000 0.000 0.000", "Si 1.457 1.457 1.457"]}}, "path_r2SCAN": {"columns": ["strain_percent", "stress_GPa", "energy_meV_per_atom", "volume_change_percent", "the_Ru–Si_bond_that_stretches_most_ang"], "rows": ["0.0 | 0.0 | 0.0 | 0.0 | 2.523", "0.8 | 6.26 | 5.9 | 2.4 | 2.543", "2.0 | 14.3 | 35.6 | 6.1 | 2.573", "4.0 | 24.8 | 132.8 | 12.5 | 2.624", "6.0 | 32.0 | 278.6 | 19.1 | 2.674", "8.0 | 36.8 | 461.6 | 26.0 | 2.725", "10.0 | 39.6 | 672.4 | 33.1 | 2.775", "12.0 | 41.0 | 902.8 | 40.5 | 2.826", "14.0 | 41.4 | 1146.9 | 48.2 | 2.876", "16.0 | 41.1 | 1399.7 | 56.1 | 2.927", "18.0 | 40.2 | 1657.3 | 64.3 | 2.977"]}, "tests_of_stability_r2SCAN": {"columns": ["strain_percent", "lowest_phonon", "stiffness_of_the_softest_long_wave_GPa"], "rows": ["4.0 | 2.37 THz at q = (0, 0, 0.5) | 27.3", "6.0 | 0.71i THz at Γ | –", "8.0 | 3.62i THz at Γ | –", "12.0 | 5.41i THz at Γ | –"]}, "path_PBEsol_strain_percent_and_stress_GPa": "0.0 -0.03; 0.8 6.19; 2.0 14.3; 4.0 24.6; 6.0 32.0; 8.0 36.9; 10.0 39.9; 12.0 41.5; 14.0 42.1; 16.0 41.9; 18.0 41.1", "path_RPBE_strain_percent_and_stress_GPa": "0.0 0.01; 0.8 5.53; 2.0 12.6; 4.0 21.7; 6.0 28.0; 8.0 32.2; 10.0 34.7; 12.0 36.0; 14.0 36.4; 16.0 36.1; 18.0 35.3", "at_the_highest_stress_r2SCAN": {"space_group": "Pm-3m (221)", "stresses_xx_yy_zz_yz_xz_xy_GPa_tension_positive": [41.4, 41.4, 41.4, 0.0, 0.0, 0.0], "bonds_in_the_cell_with_their_lengths_unstrained_and_here_ang": ["8 Ru–Si: 2.52 to 2.88", "3 Ru–Ru: 2.91 to 3.32", "3 Si–Si: 2.91 to 3.32"], "structure": {"cell_ang": [[3.321, 0.0, 0.0], [0.0, 3.321, 0.0], [0.0, 0.0, 3.321]], "atoms_ang": ["Ru 0.000 0.000 0.000", "Si 1.661 1.661 1.661"]}}, "run_times": ["r²SCAN relaxation of the crystal, in VASP (2 atoms): 210 s on 16 vCPUs (AMD EPYC).", "r²SCAN relaxations along the path, in VASP (2 atoms): 218 s on 16 vCPUs (AMD EPYC).", "r²SCAN single point at the peak, and a trial of moments, in VASP (2 atoms): 95 s on 16 vCPUs (AMD EPYC).", "r²SCAN phonons and stiffness of the unstrained crystal, in VASP (32 atoms): 1,200 s on 32 vCPUs (AMD EPYC).", "r²SCAN phonons and stiffness of the strained crystal, in VASP, 4 runs (32 atoms): 1,010 to 1,732 s each on 32 vCPUs (AMD EPYC, Intel Xeon).", "PBEsol relaxation of the crystal, in VASP (2 atoms): 18 s on 16 vCPUs (AMD EPYC).", "PBEsol relaxations along the path, in VASP (2 atoms): 264 s on 16 vCPUs (AMD EPYC).", "RPBE relaxation of the crystal, in VASP (2 atoms): 32 s on 16 vCPUs (AMD EPYC).", "RPBE relaxations along the path, in VASP (2 atoms): 122 s on 16 vCPUs (AMD EPYC)."]}